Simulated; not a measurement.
{"property": "local vibrational modes of a defect", "host": "diamond", "formula": "C", "defect": "an interstitial O", "symbol": "O_i", "charge": "0", "space_group_of_the_host": "Fd-3m", "series": ["Local modes of an interstitial atom in diamond", "Local modes of O_i in diamond, by charge", "Local modes of O_i(0) across hosts"], "method": "Every value is calculated by DFT, and not measured, in the plane-wave PAW program VASP 6.6.1, and is in the meta-GGA r²SCAN unless it's under another method's name. The cell has 96 sites, on the lattice of r²SCAN in our DFT code, with one mean-value k-point, a cutoff of 500 eV and the PAW files C_GW_new and O_GW_new. Each run began with a rough one in PBEsol. The form and spin that it starts from were the lowest at this charge in HSE06, in a search of many sites, shapes and spins in our DFT code, in which this charge is stable for some Fermi levels. That leaves out states whose carrier spreads into the host's bands. Such a search misses a lower form in about 4% of cases. r²SCAN relaxed that start, and moved the light atom (O#1) by ±0.02 Å along three axes. The other force constants began as the perfect supercell's in r²SCAN, with guessed springs for new bonds. Those that a local mode needs were then calculated, by further moves along it, until at least 95% of it lay along calculated moves. That analysis is by our own code. To compare methods, the screened hybrid HSE06 and the GGAs PBEsol and RPBE were each set to relax the defect in that cell, and to move it there along the highest of those modes, up to three (only the highest of a degenerate set), allowing for a small change in their shape. All keep that one lattice. Each method's own would change its values. There is no dispersion term, spin–orbit coupling, temperature or zero-point expansion of the lattice.", "lab_check": "For modes of heavier atoms, r²SCAN passed a check against 45 measured lines in semiconductors, with none in an oxide. It found no mode for one. Its harmonic values of the rest were 2.0% off on average and 9% at worst, and its changes between defects in one host were 8% off, with the right sign in 269 of the 270 that were over 3%. HSE06 was about 2% off, and PBEsol and RPBE 3 to 4% too low. Over both H and heavier atoms, 45 isotope shifts were 4.6% off. Most of the measured lines were read in abstracts, reviews and tables, and no mode in a gap of the host's bands was among them.", "known_error": "In 95 defects in oxides, nitrides and other crystals with wide gaps, a cell of about twice this size changed local modes by 0.5% on average and 2.6% at most, but for one that relaxed otherwise. A 2×2×2 k-mesh changed those of about 120 defects by 0.2% on average and 3% at most. Harder PAW files at 950 eV changed 115 defects' modes by 0.5% on average and 7% at most. Moving every atom changed three defects' by at most 0.2%. A mode near a band's edge can count as local in one cell and not in another, and one can be missed if it's weakly localised, above all in a gap, or if it lies mostly on a displaced neighbour. Under 1,000 cm⁻¹ HSE06's values, which come from its forces, are now and then rough. ", "definitions": "A local mode here lies outside the perfect crystal's phonon bands (over 1% above their top, or in a gap and 2.5% clear of them), and has at least 30% of its kinetic energy on the light atoms and their neighbours. The defect's other atoms may have modes of their own, which are given apart, and only where they were calculated and lie over 2% above the bands. The point group is that of the atoms within about 3 Å of the defect, to 0.05 Å. Modes that it makes degenerate are given as one, at their mean, since the cell's shape and its k-points can split them, and can lower the point group too. Wavenumbers are harmonic unless they're called anharmonic, and are for each element's commonest isotope. Whether a mode shows in infrared absorption or Raman scattering isn't calculated. A light atom's force constants and own wavenumbers are with every other atom held, along its three principal axes, and aren't lines of a spectrum. Its quartiles are those of the wavenumbers among which its kinetic energy along that axis is shared once all atoms move. Inside the host's bands these are rough, since they rest mostly on the perfect crystal's force constants, and are no sharp lines. A small v is a vacancy.", "structure_in_r²SCAN": {"shape": "One O lies 0.89 Å from a 4-fold site of C, with 2 C at 1.26 to 1.27 Å. Of the host's other atoms, these have drawn apart: C–C from 1.54 to 2.35 Å.", "point_group": "C2", "atoms_Å": {"O#1": "0.000 0.000 0.000", "C#2": "0.350 0.681 -1.003", "C#3": "-1.010 -0.677 0.356"}, "largest_force_left_eV/Å": 0.01}, "electrons_in_r²SCAN": {"net_spin_μB": 0, "least_gap_within_one_spin_at_the_k_point_eV": 5.27, "energies_of_other_net_spins_above_it_unrelaxed_eV": {"2 μB": 5.22}}, "top_of_the_host's_phonon_bands_in_r²SCAN": "1349 cm⁻¹, from the force constants of a perfect cell of 216 sites.", "local_modes": [{"r²SCAN_wavenumber_cm⁻¹": 1941, "degeneracy": 1, "lies": "44% above the host's phonon bands", "motion": "O#1 moves to and fro between C#2 and C#3, lengthening one distance as it shortens the other: an asymmetric stretch.", "shares_of_its_kinetic_energy": {"O#1": 0.6, "C#2": 0.21, "C#3": 0.17}, "moves_for_a_longest_of_1": {"O#1": "-0.57 -0.56 0.60", "C#2": "0.19 0.35 -0.55", "C#3": "0.50 0.31 -0.18"}, "changes_of_bonds_with_those_moves": {"O#1–C#2": 1.61, "O#1–C#3": -1.54}, "direction_of_O#1's_move": "1° from a ⟨111⟩ direction", "isotopes_in_r²SCAN": [{"change": "¹⁸O in place of ¹⁶O at O#1", "wavenumber_cm⁻¹": 1875, "shift_cm⁻¹": -65.4}], "by_method_cm⁻¹": {"r²SCAN": 1941, "HSE06": 1974, "PBEsol": 1904, "RPBE": 1901}, "methods'_range_as_%_of_their_mean": 3.8}, {"r²SCAN_wavenumber_cm⁻¹": 1473, "degeneracy": 1, "lies": "9% above the host's phonon bands", "motion": "It's mostly a motion of other atoms, with under a tenth of its kinetic energy on O#1.", "shares_of_its_kinetic_energy": {"C#3": 0.36, "C#2": 0.35, "O#1": 0.04}, "moves_for_a_longest_of_1": {"O#1": "0.23 0.02 0.19", "C#2": "0.14 0.61 -0.77", "C#3": "-0.78 -0.59 0.18"}, "changes_of_bonds_with_those_moves": {"O#1–C#2": 1.05, "O#1–C#3": 1.14}, "isotopes_in_r²SCAN": [{"change": "¹⁸O in place of ¹⁶O at O#1", "wavenumber_cm⁻¹": 1470, "shift_cm⁻¹": -3.2}], "by_method_cm⁻¹": {"r²SCAN": 1473, "HSE06": 1493, "PBEsol": 1444, "RPBE": 1447}, "methods'_range_as_%_of_their_mean": 3.4}], "modes_above_the_bands_on_the_defect's_other_atoms": [{"r²SCAN_wavenumber_cm⁻¹": 1450, "atom_with_the_largest_share": "C (39%), 3.2 Å from the nearest light atom, with C at 1.45 Å, C at 1.49 Å, C at 1.54 Å and C at 1.55 Å"}, {"r²SCAN_wavenumber_cm⁻¹": 1437, "atom_with_the_largest_share": "C (38%), 3.2 Å from the nearest light atom, with C at 1.45 Å, C at 1.50 Å, C at 1.55 Å and C at 1.55 Å"}], "light_atoms_in_r²SCAN": [{"atom": "O#1", "neighbours_Å": {"C#2": 1.262, "C#3": 1.267}, "angle_between_them_°": 137, "principal_axes": [{"axis": "-0.58 -0.57 0.59", "force_constant_eV/Å²": 147.3, "own_wavenumber_cm⁻¹": 1582, "quartiles_cm⁻¹": [770, 1940, 1940]}, {"axis": "-0.72 0.01 -0.70", "force_constant_eV/Å²": 33.9, "own_wavenumber_cm⁻¹": 760, "quartiles_cm⁻¹": [430, 610, 870]}, {"axis": "-0.39 0.83 0.41", "force_constant_eV/Å²": 5.54, "own_wavenumber_cm⁻¹": 307, "quartiles_cm⁻¹": [160, 160, 160]}]}], "bonds_by_method_Å": {"mean from O#1 to C#2 and C#3": {"r²SCAN": 1.264, "HSE06": 1.264, "PBEsol": 1.272, "RPBE": 1.274}}, "host_crystal": {"primitive_cell_Å": ["0.0000 1.7799 -1.7799", "-1.7799 -1.7799 0.0000", "0.0000 1.7799 1.7799"], "supercell_matrices": {"96 sites": [[2, 4, 4], [0, 4, 1], [-2, 0, 3]]}}, "run_times": ["r²SCAN relaxation, force constants and local modes, in VASP, in the small cell (97 atoms): 1,637 s on 16 vCPUs (AMD EPYC).", "HSE06 relaxation and displacements, in VASP, in the small cell (97 atoms): 849 s on 16 vCPUs (Intel Xeon).", "PBEsol relaxation and displacements, in VASP, in the small cell (97 atoms): 254 s on 16 vCPUs (AMD EPYC).", "RPBE relaxation and displacements, in VASP, in the small cell (97 atoms): 233 s on 16 vCPUs (AMD EPYC).", "r²SCAN single point at another spin, in VASP, in the small cell (97 atoms): 77 s on 16 vCPUs (Intel Xeon)."]}